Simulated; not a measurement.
{"material": "P6₃/mmc Ru(10-10) on F-43m HoNiSb(110)", "family": "metals on semiconductors and insulators", "design": {"substrate": "HoNiSb", "film": "Ru", "fit": 1}, "method": "One abrupt interface between two stoichiometric slabs in vacuum, at 0 K, with the film strained to the substrate. Indices are on the axes of each space group's standard setting. Each crystal was relaxed beforehand in r²SCAN+rVV10 in VASP. The learned potential PET-MAD ranked its faces and endings, and with D3 chose the arrangement, and but for magnetic metals and some other magnets set the film's thinning and inner displacements and each slab's far face, which DFT holds as they are. r²SCAN+rVV10 in our DFT code (PAW, 480 eV, dipole correction) relaxed up to 6 Å on each side of the interface, and the same atoms of each slab alone, for up to three pairs of endings. The values are those of the pair with the highest work of separation less the cost of its two cuts, which is the potential's less what the bare slabs gain in DFT. Band edges are those of the unstrained bulk crystals in HSE06, plus any spin–orbit shift from r²SCAN in VASP, lined up by the atoms' potentials in each slab's middle, and followed to the interface along any field there.", "check_against_measurements": {"summary": "The barriers were compared with published measurements on 249 pairs, whatever face was measured and with a pair's two barriers related by its measured gap, and were 0.45 eV off for electrons and 0.53 for holes (root mean square), with the largest misses on wide gaps. Their differences between two substrates under one metal beat predicting none, though for electrons only narrowly without the gaps of over 5 eV, but those between two metals on one substrate didn't: they were 0.44 eV off against 0.38, though 70% of those measured at 0.2 eV or more had the right sign. The works were compared with those of 62 pairs, mostly from liquid drops on ceramics or glass and then raised by 28% (the median by which the solid metals' calculated surface energies exceed their liquids' measured surface tensions), and were 0.76 J/m² too high on average, most of all on nitrides, SiC and diamond, and their differences were worse than predicting none (1.04 against 0.54 J/m²). The dipole is unchecked. Where two metals' barriers were calculated to differ by 0.65 eV or more, the measured difference was typically a third of that, so a ranking of metals is the calculation's, and may not hold in real contacts. The 25 electron barriers that were calculated at 0.6 eV or less, with 1.5 eV or more for holes, were 0.5 eV too low on average. About a fifth of the library was added after this comparison: most of its magnets, ordered alloys and semimetals, every crystal of over 24 atoms, and those with Pr, Nd or a noble gas. Eleven electron barriers with those metals, seven of them Cr's, were then 0.77 eV off, or 0.43 without Cr on BN, which was 2.2 eV too low. Three more were stopped unfinished.", "properties": {"electron barrier": {"bar": "missed, with an error in a change of substrate of 0.63 eV, against a bar of 0.40 and 1.31 for predicting no change", "least_change_taken_as_resolved": "0.65 eV"}, "hole barrier": {"bar": "missed, with an error in a change of substrate of 0.80 eV, against a bar of 0.40 and 1.71 for predicting no change", "least_change_taken_as_resolved": "0.8 eV"}}, "failed": {"a barrier's change between two metals on one substrate": "an error of 0.44 eV, against a bar of 0.40 and 0.38 for predicting no change", "work of separation": "an error in a change of 1.04 J/m², against a bar of 0.45 and 0.54 for predicting no change"}}, "known_limit": "Against measurements of liquid metals on crystals with a gap, this method's works of separation did worse than predicting no change. They are those of ideal, clean faces, and can be many times the measured ones, above all on diamond, SiC and nitrides. Where our DFT code holds a lanthanide's 4f shell in the core, it uses pslibrary's PAW files with an added f projector. That projector was set by agreement with VASP, so a repeat in VASP isn't wholly independent.", "warnings": ["The 4f electrons of Ho are held in the core, as for a trivalent atom, by pslibrary's PAW files with an added f projector that was set by agreement with VASP.", "Nothing tests how far the two crystals would react in time, or whether this interface could be grown. Other faces, endings or oxygen contents can give very different values."], "substrate": {"formula": "HoNiSb", "space_group": "F-43m", "lattice_lengths_A": [6.273, 6.273, 6.273], "face": "(110)", "cells_in_the_ending": 1, "outer_planes_before_relaxing": "HoNiSb, HoNiSb at 2.2 Å", "on_the_relaxed_bare_face": "each element's outermost atom lies at a depth of 0.0 Å for Sb, 0.1 Å for Ho and 0.3 Å for Ni", "hse06_gap_eV": 0.41, "r2scan_rvv10_gap_without_spin_orbit_coupling_eV": 0.39, "spin_orbit_coupling_included": true, "bare_ionisation_energy_eV": 3.88, "bare_electron_affinity_eV": 3.46}, "film": {"formula": "Ru", "space_group": "P6_3/mmc", "lattice_lengths_A": [2.699, 2.699, 4.267], "face": "(10-10)", "cells_in_the_ending": 1, "outer_planes_before_relaxing": "Ru, Ru at 0.8 Å, Ru at 2.3 Å", "note": "The lattice lengths are the unstrained crystal's, and the bare levels the strained film's.", "bare_work_function_eV": 4.87}, "fit": "7 cells of Ru(10-10) on 3 of HoNiSb(110), with [0001] along [1-10], in 83.5 Å² and 160 atoms; the film is strained by +4.0% and −0.4% in the plane and −0.7% along its normal", "values": {"electron_barrier_eV": 0.25, "hole_barrier_eV": 0.17, "work_of_separation_J_per_m2": 3.52, "shortest_distance_across_A": 2.28, "interface_dipole_eV": 1.15}, "standard_errors": {}, "definitions": {"electron_barrier_eV": "The substrate's conduction edge less the Fermi level.", "hole_barrier_eV": "The Fermi level less the substrate's valence edge.", "work_of_separation_J_per_m2": "The energy to part the interface into two relaxed slabs, with the film still strained.", "shortest_distance_across_A": "The shortest distance between an atom of the substrate and one of the film.", "interface_dipole_eV": "How far joining raises the film's levels against the substrate's, from where a common vacuum level puts them."}, "search": ["the learned potential PET-MAD, with D3's dispersion, relaxed 32 placings, and has a work of separation of 3.45 J/m² for this one", "HoNiSb ends, before relaxing and in one cell of its face, in HoNiSb, HoNiSb at 2.2 Å", "Ru ends, before relaxing and in one cell of its face, in Ru, Ru at 0.8 Å, Ru at 2.3 Å", "the potential has no spin, and was given Y in place of Ho"], "other_endings": [], "bonding": "shortest distance across 2.28 Å (Ru–Ni, the film's atom first); contacts within 1.17 times their covalent radii and 0.7 Å of both atoms' shortest: Ru–Ni 6.0 per nm² at 2.28–2.81 Å, Ru–Sb 12.0 per nm² at 2.66–3.32 Å, Ru–Ho 13.2 per nm² at 2.74–3.34 Å", "structure": {"cell_A": [[4.436, 0.0, 0.0], [0.0, 18.819, 0.0], [0.0, 0.0, 46.08]], "symbols": "Ho Ni Sb Ho Ni Sb Ho Ni Sb Ho Ni Sb Ho Ni Sb Ho Ni Sb Ho Ni Sb Ho Ni Sb Ho Ni Sb Ho Ni Sb Ho Ni Sb Ho Ni Sb Ho Ni Sb Ho Ni Sb Ho Ni Sb Ho Ni Sb Ho Ni Sb Ho Ni Sb Ho Ni Sb Ho Ni Sb Ho Ni Sb Ho Ni Sb Ho Ni Sb Ho Ni Sb Ho Ni Sb Ho Ni Sb Ho Ni Sb Ho Ni Sb Ho Ni Sb Ho Ni Sb Ru Ru Ru Ru Ru Ru Ru Ru Ru Ru Ru Ru Ru Ru Ru Ru Ru Ru Ru Ru Ru Ru Ru Ru Ru Ru Ru Ru Ru Ru Ru Ru Ru Ru Ru Ru Ru Ru Ru Ru Ru Ru Ru Ru Ru Ru Ru Ru Ru Ru Ru Ru Ru Ru Ru Ru Ru Ru Ru Ru Ru Ru Ru Ru Ru Ru Ru Ru Ru Ru", "substrate_atoms": 90, "positions_from_the_learned_potential_A": [[2.21, 3.19, 7.1], [4.43, 1.5, 7.3], [2.22, 0.06, 7.05], [0.0, 18.82, 9.37], [2.22, 4.68, 9.36], [4.43, 3.15, 9.34], [2.22, 3.14, 11.6], [0.0, 1.57, 11.6], [2.22, 0.0, 11.6], [0.0, 0.0, 13.82], [2.22, 4.7, 13.82], [0.0, 3.14, 13.82], [2.22, 3.14, 16.04], [0.0, 1.57, 16.04], [2.22, 0.0, 16.04], [0.0, 0.0, 18.26], [2.22, 4.7, 18.26], [0.0, 3.14, 18.26], [2.22, 3.14, 20.47], [0.0, 1.57, 20.47], [2.22, 0.0, 20.47], [0.01, 18.82, 22.69], [2.22, 4.71, 22.7], [0.0, 3.14, 22.69], [2.23, 3.08, 24.9], [0.01, 1.55, 24.88], [2.23, 18.81, 24.92], [0.02, 0.13, 27.23], [2.23, 4.6, 27.02], [0.02, 3.19, 27.22], [2.21, 9.46, 7.1], [4.43, 7.77, 7.3], [2.22, 6.34, 7.05], [0.0, 6.27, 9.37], [2.22, 10.95, 9.36], [4.43, 9.42, 9.34], [2.22, 9.41, 11.6], [0.0, 7.84, 11.6], [2.22, 6.27, 11.6], [0.0, 6.27, 13.82], [2.22, 10.98, 13.82], [0.0, 9.41, 13.82], [2.22, 9.41, 16.04], [0.0, 7.84, 16.04], [2.22, 6.27, 16.04], [0.0, 6.27, 18.26], [2.22, 10.98, 18.26], [0.0, 9.41, 18.26], [2.22, 9.41, 20.47], [0.0, 7.84, 20.47], [2.22, 6.27, 20.47], [0.0, 6.28, 22.72], [2.21, 10.97, 22.71], [4.43, 9.42, 22.72], [2.2, 9.4, 24.97], [4.43, 7.82, 24.95], [2.23, 6.24, 24.98], [0.03, 6.34, 27.29], [2.17, 11.11, 26.97], [4.4, 9.52, 27.3], [2.21, 15.73, 7.1], [4.43, 14.05, 7.3], [2.22, 12.61, 7.05], [0.0, 12.54, 9.37], [2.22, 17.23, 9.36], [4.43, 15.7, 9.34], [2.22, 15.68, 11.6], [0.0, 14.11, 11.6], [2.22, 12.55, 11.6], [0.0, 12.55, 13.82], [2.22, 17.25, 13.82], [0.0, 15.68, 13.82], [2.22, 15.68, 16.04], [0.0, 14.11, 16.04], [2.22, 12.55, 16.04], [0.0, 12.55, 18.26], [2.22, 17.25, 18.26], [0.0, 15.68, 18.26], [2.22, 15.68, 20.47], [0.0, 14.11, 20.47], [2.22, 12.55, 20.47], [4.43, 12.55, 22.7], [2.22, 17.24, 22.7], [0.0, 15.69, 22.7], [2.22, 15.69, 24.95], [4.43, 14.13, 24.91], [2.21, 12.58, 24.9], [4.42, 12.69, 27.25], [2.22, 17.33, 27.04], [0.03, 15.79, 27.28], [0.09, 14.69, 39.03], [2.31, 13.34, 38.4], [0.1, 13.34, 36.89], [2.31, 12.0, 36.13], [0.09, 14.69, 34.54], [2.31, 13.35, 33.79], [0.09, 13.35, 32.21], [2.31, 12.0, 31.49], [0.08, 14.67, 29.88], [2.28, 13.28, 29.26], [0.09, 17.37, 39.03], [2.31, 16.03, 38.4], [0.1, 16.03, 36.89], [2.31, 14.69, 36.13], [0.09, 17.38, 34.54], [2.31, 16.03, 33.79], [0.09, 16.02, 32.22], [2.3, 14.69, 31.46], [0.08, 17.38, 29.95], [2.3, 16.05, 29.11], [0.09, 1.24, 39.03], [2.31, 18.72, 38.4], [0.1, 18.72, 36.89], [2.31, 17.38, 36.13], [0.09, 1.25, 34.54], [2.31, 18.72, 33.77], [0.09, 18.73, 32.17], [2.3, 17.35, 31.44], [0.08, 1.29, 29.95], [2.28, 18.72, 29.28], [0.09, 3.93, 39.03], [2.31, 2.59, 38.4], [0.1, 2.59, 36.89], [2.31, 1.24, 36.13], [0.09, 3.94, 34.54], [2.31, 2.59, 33.8], [0.09, 2.6, 32.23], [2.3, 1.29, 31.45], [0.09, 3.97, 29.93], [2.3, 2.63, 29.01], [0.09, 6.62, 39.03], [2.31, 5.28, 38.4], [0.1, 5.28, 36.89], [2.31, 3.93, 36.13], [0.09, 6.62, 34.54], [2.31, 5.26, 33.79], [0.1, 5.26, 32.24], [2.3, 3.9, 31.44], [0.1, 6.64, 30.07], [2.3, 5.35, 29.33], [0.09, 9.31, 39.03], [2.31, 7.96, 38.4], [0.1, 7.96, 36.89], [2.31, 6.62, 36.13], [0.09, 9.31, 34.54], [2.31, 7.97, 33.82], [0.1, 7.98, 32.28], [2.31, 6.66, 31.53], [0.11, 9.29, 29.98], [2.32, 7.93, 29.22], [0.09, 12.0, 39.03], [2.31, 10.65, 38.4], [0.1, 10.65, 36.89], [2.31, 9.31, 36.13], [0.09, 12.0, 34.54], [2.31, 10.65, 33.8], [0.1, 10.64, 32.25], [2.32, 9.29, 31.5], [0.09, 11.97, 30.03], [2.35, 10.66, 29.23]], "relaxed_positions_A": [[2.21, 3.19, 7.1], [4.43, 1.5, 7.3], [2.22, 0.06, 7.05], [0.0, 18.82, 9.37], [2.22, 4.68, 9.36], [4.43, 3.15, 9.34], [2.22, 3.14, 11.6], [0.0, 1.57, 11.6], [2.22, 0.0, 11.6], [0.0, 0.0, 13.82], [2.22, 4.7, 13.82], [0.0, 3.14, 13.82], [2.22, 3.14, 16.04], [0.0, 1.57, 16.04], [2.22, 0.0, 16.04], [0.0, 0.0, 18.26], [2.22, 4.7, 18.26], [0.0, 3.14, 18.26], [2.22, 3.14, 20.47], [0.0, 1.57, 20.47], [2.22, 0.0, 20.47], [0.01, 18.82, 22.69], [2.22, 4.71, 22.7], [0.01, 3.15, 22.69], [2.23, 3.08, 24.9], [0.01, 1.56, 24.88], [2.23, 18.81, 24.9], [0.02, 0.06, 27.2], [2.24, 4.61, 26.99], [0.03, 3.13, 27.25], [2.21, 9.46, 7.1], [4.43, 7.77, 7.3], [2.22, 6.34, 7.05], [0.0, 6.27, 9.37], [2.22, 10.95, 9.36], [4.43, 9.42, 9.34], [2.22, 9.41, 11.6], [0.0, 7.84, 11.6], [2.22, 6.27, 11.6], [0.0, 6.27, 13.82], [2.22, 10.98, 13.82], [0.0, 9.41, 13.82], [2.22, 9.41, 16.04], [0.0, 7.84, 16.04], [2.22, 6.27, 16.04], [0.0, 6.27, 18.26], [2.22, 10.98, 18.26], [0.0, 9.41, 18.26], [2.22, 9.41, 20.47], [0.0, 7.84, 20.47], [2.22, 6.27, 20.47], [0.01, 6.29, 22.72], [2.22, 10.97, 22.68], [4.44, 9.42, 22.7], [2.22, 9.42, 24.93], [4.44, 7.85, 24.93], [2.23, 6.25, 24.94], [0.03, 6.36, 27.25], [2.2, 11.12, 26.93], [4.43, 9.54, 27.25], [2.21, 15.73, 7.1], [4.43, 14.05, 7.3], [2.22, 12.61, 7.05], [0.0, 12.54, 9.37], [2.22, 17.23, 9.36], [4.43, 15.7, 9.34], [2.22, 15.68, 11.6], [0.0, 14.11, 11.6], [2.22, 12.55, 11.6], [0.0, 12.55, 13.82], [2.22, 17.25, 13.82], [0.0, 15.68, 13.82], [2.22, 15.68, 16.04], [0.0, 14.11, 16.04], [2.22, 12.55, 16.04], [0.0, 12.55, 18.26], [2.22, 17.25, 18.26], [0.0, 15.68, 18.26], [2.22, 15.68, 20.47], [0.0, 14.11, 20.47], [2.22, 12.55, 20.47], [4.44, 12.56, 22.69], [2.22, 17.25, 22.68], [0.0, 15.7, 22.69], [2.23, 15.68, 24.9], [4.44, 14.15, 24.88], [2.22, 12.59, 24.86], [4.44, 12.69, 27.21], [2.23, 17.28, 26.99], [0.03, 15.76, 27.25], [0.06, 14.68, 38.96], [2.28, 13.34, 38.33], [0.07, 13.34, 36.81], [2.28, 11.99, 36.06], [0.06, 14.68, 34.47], [2.28, 13.35, 33.72], [0.06, 13.35, 32.13], [2.29, 11.99, 31.43], [0.06, 14.68, 29.8], [2.26, 13.27, 29.19], [0.06, 17.37, 38.96], [2.28, 16.03, 38.33], [0.07, 16.03, 36.81], [2.28, 14.68, 36.06], [0.06, 17.37, 34.47], [2.28, 16.02, 33.72], [0.06, 16.02, 32.14], [2.28, 14.68, 31.39], [0.06, 17.38, 29.88], [2.27, 16.07, 29.08], [0.06, 1.24, 38.96], [2.28, 18.71, 38.33], [0.07, 18.71, 36.81], [2.28, 17.37, 36.06], [0.06, 1.24, 34.47], [2.28, 18.72, 33.71], [0.06, 18.73, 32.11], [2.28, 17.36, 31.39], [0.06, 1.3, 29.87], [2.26, 18.73, 29.22], [0.06, 3.93, 38.96], [2.28, 2.58, 38.33], [0.07, 2.58, 36.81], [2.28, 1.24, 36.06], [0.06, 3.93, 34.47], [2.28, 2.59, 33.73], [0.06, 2.59, 32.15], [2.28, 1.27, 31.4], [0.06, 3.95, 29.89], [2.27, 2.63, 28.98], [0.06, 6.62, 38.96], [2.28, 5.27, 38.33], [0.07, 5.27, 36.81], [2.28, 3.93, 36.06], [0.06, 6.62, 34.47], [2.28, 5.26, 33.74], [0.07, 5.26, 32.17], [2.28, 3.92, 31.39], [0.07, 6.63, 29.98], [2.28, 5.35, 29.27], [0.06, 9.31, 38.96], [2.28, 7.96, 38.33], [0.07, 7.96, 36.81], [2.28, 6.62, 36.06], [0.06, 9.31, 34.47], [2.28, 7.97, 33.75], [0.07, 7.98, 32.19], [2.28, 6.65, 31.47], [0.08, 9.28, 29.9], [2.29, 7.9, 29.18], [0.06, 11.99, 38.96], [2.28, 10.65, 38.33], [0.07, 10.65, 36.81], [2.28, 9.31, 36.06], [0.06, 12.0, 34.47], [2.28, 10.65, 33.74], [0.07, 10.64, 32.17], [2.29, 9.29, 31.44], [0.07, 11.97, 29.95], [2.32, 10.66, 29.16]], "largest_force_eV_per_A": 0.066}, "run_times": ["structure search with the learned potential PET-MAD and D3 (160 atoms): 197 s on 16 vCPUs (AMD EPYC).", "r²SCAN+rVV10 potentials and edges of a bulk crystal in our DFT code (3 atoms): 6 s on 16 vCPUs (AMD EPYC).", "HSE06 band edges of a bulk crystal in our DFT code (3 atoms): 23 s on 16 vCPUs (AMD EPYC).", "r²SCAN+rVV10 relaxation of a slab in our DFT code, 3 runs (70 to 160 atoms): 45 to 3,439 s each on 16 vCPUs (AMD EPYC, Intel Xeon).", "r²SCAN+rVV10 single point of a slab in our DFT code (160 atoms): 497 s on 60 vCPUs (AMD EPYC).", "r²SCAN+rVV10 single point of a slab in our DFT code, 2 runs (70 to 90 atoms): 94 to 232 s each on 16 vCPUs (Intel Xeon)."]}